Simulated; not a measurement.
{"series": "180° walls in monolayers of NbOI₂'s type, with Nb, Cl and X (Cl and X on alternate bridges, with the metals paired across Cl)", "what_changes": "the element X", "about": "These values are gathered from the members' own records, and the series may have further members that aren't given here. A pair of members is compared in the methods that have both. The methods disagree on it if two put it in opposite orders, each by more than any stated margin, and it's otherwise too close to tell if one is within that margin. Signs are counted likewise. A percentage is null where the mean size is within the margin. Agreement between methods doesn't show that they're right.", "quantities": [{"quantity": "the lower wall's energy in the wider stripes, in meV/Å", "methods_and_checks": ["Plane-wave PAW DFT in VASP, for free-standing layers with static nuclei, each in its method's own structure. Each layer's type of structure is assumed, and it may never have been made in that form. These walls weren't checked against measurements."], "members": [{"member": "NbOClBr (Cl and Br on alternate bridges, with the metals paired across Cl)", "r²SCAN+rVV10": 0.18, "PBEsol": 0.26, "LDA": 0.02}, {"member": "NbOClI (Cl and I on alternate bridges, with the metals paired across Cl)", "r²SCAN+rVV10": 0.0, "PBEsol": -0.03}, {"member": "NbOFCl (Cl and F on alternate bridges, with the metals paired across Cl)", "r²SCAN+rVV10": -2.7, "PBEsol": -2.01}], "agreement": {"margin": 0.1, "all methods": {"on_each_member's_sign": {"agree": 1, "disagree": 0, "too_close_to_tell": 2}, "on_each_pair's_order": {"agree": 3, "disagree": 0}}, "PBEsol against r²SCAN+rVV10": {"on_each_member's_sign": {"agree": 2, "disagree": 0, "too_close_to_tell": 1}, "on_each_pair's_order": {"agree": 3, "disagree": 0}, "mean_difference": 0.247, "mean_absolute_difference_as_percent_of_the_mean_size": 27.8, "mean_absolute_difference_in_changes_between_members_as_percent_of_their_mean_size": 25.0}}}]}